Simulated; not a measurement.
{"formula": "Pt2RhTe6", "space_group": "P-31m", "property": "electric field gradients and quadrupole couplings", "method": {"name": "r²SCAN+rVV10", "program": "dft", "known_error": "These runs use's own PAW data, which differ from the ground state's."}, "notes": ["The gradients are for atoms at rest. Vzz is the tensor's principal value of largest size.", "Spin–orbit coupling is left out, which can move the gradients at and beside Pt and Te. In our tests it moved some heavy elements' by next to nothing, and Bi's in Bi₂Se₃ by over half.", "We haven't compared a gradient at Pt with measurement, so the known error doesn't cover it."], "caution": "Some of these results are doubtful; see the notes after them.", "structure": {"cell": {"a": 6.955, "c": 5.287}, "sites": [["Pt", "2c", "1/3", "2/3", 0], ["Rh", "1a", 0, 0, 0], ["Te", "6k", 0.3286, 0, 0.2546]], "relaxed_in": "r²SCAN+rVV10", "starting_structure": "a guess, made by putting other elements into another crystal's structure, and relaxing or resizing it with learned potentials"}, "values": {"sites": {"Pt": {"Vzz_1e21_V_per_m2": 8.32, "asymmetry": 0.0, "Vzz_axis": "along c"}, "Rh": {"Vzz_1e21_V_per_m2": 3.35, "asymmetry": 0.0}, "Te": {"Vzz_1e21_V_per_m2": -14.5, "asymmetry": 0.08}}}, "ground_state": {"method": "r²SCAN+rVV10", "program": "dft", "energy_above_hull_meV_per_atom": 0, "magnetic_order": "none"}, "notes_on_the_results": {"notes": ["By Löwdin's projections in the DFT code, Pt's d orbitals hold 8.92 electrons, and dxy + dx²−y² − (dxz + dyz)/2 − dz² is −0.04, with z along the axis of Vzz. These counts move charge from anions to cations, so they compare only between sites with like neighbours, and to about 0.03 electron. A positive imbalance makes Vzz more positive, but uneven p orbitals, which aren't counted, often outweigh it.", "The gradient at Pt is what is left of large parts that cancel.", "At Rh and Te, a coarser mesh of k-points may change the gradient by up to a quarter, or by 0.04 × 10²¹ V/m² where it is small."]}, "run_times": {"this_property": ["r²SCAN+rVV10 single point with electric field gradients (9 atoms, 2,304 k-points): 95 s on 4 vCPUs (Intel Xeon).", "r²SCAN+rVV10 single point with electric field gradients on a coarser k-mesh as a check (9 atoms, 972 k-points): 1.9 min on 4 vCPUs (Intel Xeon).", "r²SCAN+rVV10 single point (9 atoms, 490 k-points): 13 s on 16 vCPUs (AMD EPYC).", "Together these used 18 vCPU-minutes."]}}